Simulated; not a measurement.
{"material": "amorphous Sr₅₀Si₄₂Mg₈ oxide", "family": "silicate, aluminate and oxynitride glasses", "design": {"Al": 0, "Mg": 8, "Sr": 50, "La": 0, "Y": 0, "Sc": 0, "Ta": 0, "Ti": 0, "nitrogen": 0}, "nominal_atomic_percent": {"Sr": 20.66, "Si": 17.36, "Mg": 3.31, "O": 58.68}, "method": "One small cell of this glass, which a learned potential quenched from the melt. r²SCAN in the DFT code relaxed the atoms without spin, in a cell whose volume the potential had set, and HSE06 was run on the result. A gap lies between a cell's highest filled and lowest empty levels at Γ, so tail and defect states count. The formation energy is from the elements' crystals and O₂ and N₂ molecules, with no correction. The quench is many orders of magnitude faster than any real melt's, and the glass has no hydrogen or pores, so a deposited film may be denser or lighter. This composition may crystallise or unmix when it is really melted.", "check_against_measurements": "None of these values has been checked against measurements.", "atoms_in_the_cell": {"Mg": 3, "O": 47, "Si": 14, "Sr": 16}, "shows_crystalline_order": false, "formation_energy_ev_per_atom": -3.15, "r2scan_gap_ev": 4.048, "hse06_gap_ev": 5.099, "relaxation": {"converged": true, "steps": 12, "energy_change_ev": -0.12, "largest_force_left_ev_per_angstrom": 0.049}, "structure_from_the_learned_potential": {"cubic_cell_side_angstrom": 10.635, "positions_angstrom": {"Mg": [[2.291, 10.011, 8.736], [6.159, 3.423, 1.103], [9.291, 3.601, 0.783]], "O": [[7.302, 4.442, 3.481], [3.598, 0.854, 5.522], [7.001, 9.873, 1.036], [1.483, 10.481, 4.12], [5.974, 10.343, 5.926], [0.674, 0.735, 1.32], [9.67, 6.923, 5.556], [4.894, 2.905, 2.482], [7.908, 9.388, 3.47], [4.054, 10.479, 7.901], [9.153, 5.587, 0.798], [5.318, 6.775, 4.984], [6.983, 0.843, 9.046], [3.774, 0.124, 2.909], [10.061, 5.857, 8.029], [2.59, 5.974, 8.95], [5.548, 2.939, 9.972], [9.76, 3.468, 2.971], [2.126, 8.454, 9.952], [6.561, 2.985, 7.583], [2.941, 7.473, 2.886], [3.078, 4.781, 2.655], [2.123, 1.084, 9.722], [7.516, 7.34, 1.934], [9.106, 9.313, 8.437], [7.911, 1.909, 4.292], [7.617, 5.977, 6.876], [9.541, 9.036, 1.358], [3.745, 8.871, 5.764], [4.354, 4.654, 7.4], [7.77, 2.457, 1.737], [0.963, 9.489, 7.446], [0.22, 2.851, 10.545], [6.464, 5.292, 0.759], [5.282, 7.63, 7.502], [10.013, 1.061, 7.88], [7.608, 7.213, 9.938], [9.487, 4.276, 5.984], [9.501, 10.035, 5.87], [0.881, 5.998, 3.379], [1.869, 4.114, 7.108], [2.954, 6.573, 6.374], [2.598, 2.704, 1.065], [8.235, 3.12, 9.714], [4.394, 7.194, 10.601], [1.903, 6.325, 0.782], [2.554, 2.368, 3.694]], "Si": [[9.224, 5.765, 6.65], [8.012, 8.953, 1.905], [4.414, 10.28, 6.322], [1.391, 1.821, 0.352], [3.322, 3.147, 2.427], [2.857, 7.008, 10.206], [10.098, 10.125, 7.404], [2.833, 0.73, 4.055], [6.859, 2.465, 9.112], [8.182, 3.1, 3.223], [2.139, 6.163, 2.418], [2.885, 5.311, 7.466], [7.71, 6.306, 0.615], [4.417, 7.4, 6.168]], "Sr": [[6.032, 9.168, 9.43], [9.073, 0.493, 10.299], [6.22, 4.477, 5.655], [7.565, 8.33, 5.88], [3.826, 2.344, 8.306], [5.174, 6.538, 2.531], [0.918, 3.976, 4.752], [6.113, 0.585, 3.035], [9.859, 0.353, 3.489], [9.193, 6.029, 3.336], [6.021, 5.612, 8.857], [10.162, 7.489, 9.708], [7.812, 1.176, 6.569], [10.404, 3.448, 8.257], [1.211, 8.222, 5.323], [2.123, 9.45, 1.68]]}}, "structure_relaxed_by_dft": {"cubic_cell_side_angstrom": 10.635, "positions_angstrom": {"Mg": [[2.276, 9.948, 8.784], [6.184, 3.446, 1.081], [9.331, 3.627, 0.811]], "O": [[7.297, 4.447, 3.478], [3.642, 0.835, 5.47], [7.106, 9.858, 0.962], [1.504, 10.462, 4.157], [5.952, 10.277, 6.026], [0.668, 0.777, 1.432], [9.671, 7.007, 5.539], [4.896, 2.849, 2.404], [7.91, 9.44, 3.437], [3.97, 10.499, 7.889], [9.197, 5.603, 0.823], [5.31, 6.799, 4.983], [6.94, 0.92, 9.036], [3.773, 0.08, 2.857], [10.068, 5.91, 7.985], [2.649, 5.955, 8.933], [5.553, 3.041, 9.924], [9.738, 3.42, 3.011], [2.159, 8.398, 10.004], [6.7, 3.072, 7.566], [2.969, 7.429, 2.843], [3.118, 4.749, 2.688], [2.092, 0.988, 9.813], [7.572, 7.355, 1.942], [8.868, 9.371, 8.339], [7.841, 1.915, 4.301], [7.624, 6.048, 6.843], [9.627, 9.045, 1.388], [3.696, 8.865, 5.763], [4.365, 4.593, 7.406], [7.764, 2.445, 1.745], [0.812, 9.397, 7.642], [0.196, 2.79, 10.521], [6.527, 5.303, 0.758], [5.221, 7.634, 7.517], [9.967, 1.065, 7.889], [7.666, 7.213, 9.937], [9.497, 4.365, 5.916], [9.558, 10.053, 5.849], [0.894, 5.938, 3.356], [1.852, 4.102, 7.124], [2.949, 6.521, 6.354], [2.572, 2.734, 1.038], [8.232, 3.132, 9.766], [4.416, 7.088, 0.008], [1.914, 6.234, 0.782], [2.565, 2.324, 3.658]], "Si": [[9.226, 5.829, 6.613], [8.089, 8.962, 1.894], [4.379, 10.261, 6.336], [1.363, 1.799, 0.398], [3.33, 3.124, 2.403], [2.88, 6.944, 10.231], [10.009, 10.137, 7.421], [2.857, 0.691, 4.019], [6.871, 2.54, 9.092], [8.149, 3.09, 3.232], [2.161, 6.114, 2.41], [2.908, 5.271, 7.459], [7.765, 6.317, 0.619], [4.389, 7.4, 6.163]], "Sr": [[6.219, 9.202, 9.296], [9.036, 0.586, 10.304], [6.245, 4.486, 5.675], [7.561, 8.346, 5.828], [3.764, 2.344, 8.427], [5.203, 6.561, 2.5], [0.948, 3.966, 4.773], [6.123, 0.581, 2.919], [9.878, 0.406, 3.523], [9.212, 5.989, 3.361], [5.984, 5.659, 8.891], [10.161, 7.572, 9.604], [7.755, 1.156, 6.574], [10.326, 3.491, 8.25], [1.165, 8.264, 5.443], [2.031, 9.41, 1.692]]}}, "run_times": ["a learned potential's quench at 7 K/ps in LAMMPS, 4 melts to a run, 4 runs (399 to 402 atoms): 3,245 to 3,297 s each on 4 vCPUs (AMD EPYC).", "a learned potential's quench of 6 small cells in LAMMPS (82 atoms): 235 s on 4 vCPUs (AMD EPYC).", "r²SCAN relaxation, 6 runs (80 to 82 atoms): 35 to 110 s each on 16 vCPUs (AMD EPYC).", "r²SCAN single point, 6 runs (80 to 82 atoms): 7 to 12 s each on 16 vCPUs (AMD EPYC).", "HSE06 single point, 6 runs (80 to 82 atoms): 15 to 48 s each on 16 vCPUs (AMD EPYC, Intel Xeon)."]}